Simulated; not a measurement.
{"material": "Pmmn Cu₃Sn(001) on R-3c TeO₃(11-20)", "family": "metals on semiconductors and insulators", "design": {"substrate": "TeO3", "film": "Cu3Sn", "fit": 1}, "method": "One abrupt interface between two stoichiometric slabs in vacuum, at 0 K, with the film strained to the substrate. Indices are on the axes of each space group's standard setting. Each crystal was relaxed beforehand in r²SCAN+rVV10 in VASP. The learned potential PET-MAD ranked its faces and endings, and with D3 chose the arrangement, and but for magnetic metals and some other magnets set the film's thinning and inner displacements and each slab's far face, which DFT holds as they are. r²SCAN+rVV10 in our DFT code (PAW, 480 eV, dipole correction) relaxed up to 6 Å on each side of the interface, and the same atoms of each slab alone, for up to three pairs of endings. The values are those of the pair with the highest work of separation less the cost of its two cuts, which is the potential's less what the bare slabs gain in DFT. Band edges are those of the unstrained bulk crystals in HSE06, plus any spin–orbit shift from r²SCAN in VASP, lined up by the atoms' potentials in each slab's middle, and followed to the interface along any field there.", "check_against_measurements": {"summary": "The barriers were compared with published measurements on 249 pairs, whatever face was measured and with a pair's two barriers related by its measured gap, and were 0.45 eV off for electrons and 0.53 for holes (root mean square), with the largest misses on wide gaps. Their differences between two substrates under one metal beat predicting none, though for electrons only narrowly without the gaps of over 5 eV, but those between two metals on one substrate didn't: they were 0.44 eV off against 0.38, though 70% of those measured at 0.2 eV or more had the right sign. The works were compared with those of 62 pairs, mostly from liquid drops on ceramics or glass and then raised by 28% (the median by which the solid metals' calculated surface energies exceed their liquids' measured surface tensions), and were 0.76 J/m² too high on average, most of all on nitrides, SiC and diamond, and their differences were worse than predicting none (1.04 against 0.54 J/m²). The dipole is unchecked. Where two metals' barriers were calculated to differ by 0.65 eV or more, the measured difference was typically a third of that, so a ranking of metals is the calculation's, and may not hold in real contacts. The 25 electron barriers that were calculated at 0.6 eV or less, with 1.5 eV or more for holes, were 0.5 eV too low on average. About a fifth of the library was added after this comparison: most of its magnets, ordered alloys and semimetals, every crystal of over 24 atoms, and those with Pr, Nd or a noble gas. Eleven electron barriers with those metals, seven of them Cr's, were then 0.77 eV off, or 0.43 without Cr on BN, which was 2.2 eV too low. Three more were stopped unfinished.", "properties": {"electron barrier": {"bar": "missed, with an error in a change of substrate of 0.63 eV, against a bar of 0.40 and 1.31 for predicting no change", "least_change_taken_as_resolved": "0.65 eV"}, "hole barrier": {"bar": "missed, with an error in a change of substrate of 0.80 eV, against a bar of 0.40 and 1.71 for predicting no change", "least_change_taken_as_resolved": "0.8 eV"}}, "failed": {"a barrier's change between two metals on one substrate": "an error of 0.44 eV, against a bar of 0.40 and 0.38 for predicting no change", "work of separation": "an error in a change of 1.04 J/m², against a bar of 0.45 and 0.54 for predicting no change"}}, "known_limit": "Against measurements of liquid metals on crystals with a gap, this method's works of separation did worse than predicting no change. They are those of ideal, clean faces, and can be many times the measured ones, above all on diamond, SiC and nitrides. Our DFT code often warns that a k-mesh, which is shifted off Γ, lacks the crystal's symmetry. For 107 bulk crystals with that warning, the HSE06 gaps were within 0.1 eV of VASP's. Its effect on the slabs is untested.", "warnings": ["Nothing tests how far the two crystals would react in time, or whether this interface could be grown. Other faces, endings or oxygen contents can give very different values."], "caution": "Some of these results are doubtful; see the notes after them.", "substrate": {"formula": "TeO3", "space_group": "R-3c", "lattice_lengths_A": [4.883, 4.883, 13.041], "face": "(11-20)", "cells_in_the_ending": 1, "outer_planes_before_relaxing": "O, O₂ at 0.8 Å, Te₂ at 1.6 Å, O₃ at 2.4 Å (the cut goes through a plane of O₃, and leaves it partly filled, with O)", "on_the_relaxed_bare_face": "each element's outermost atom lies at a depth of 0.0 Å for O and 1.6 Å for Te", "hse06_gap_eV": 3.15, "r2scan_rvv10_gap_without_spin_orbit_coupling_eV": 2.13, "spin_orbit_coupling_included": true, "bare_ionisation_energy_eV": 10.0, "bare_electron_affinity_eV": 6.86}, "film": {"formula": "Cu3Sn", "space_group": "Pmmn", "lattice_lengths_A": [4.282, 5.459, 4.757], "face": "(001)", "cells_in_the_ending": 1, "outer_planes_before_relaxing": "CuSn, Cu₂ at 0.9 Å, Cu₂ at 2.4 Å", "on_the_relaxed_bare_face": "each element's outermost atom lies at a depth of 0.0 Å for Sn and 0.5 Å for Cu", "note": "The lattice lengths are the unstrained crystal's, and the bare levels the strained film's.", "bare_work_function_eV": 4.54}, "fit": "3 cells of Cu₃Sn(001) on 2 of TeO₃(11-20), with [1-10] along [2-201], in 73.5 Å² and 200 atoms; the film is strained by +3.3% and +1.5% in the plane and −2.9% along its normal", "values": {"electron_barrier_eV": -0.19, "hole_barrier_eV": 3.34, "work_of_separation_J_per_m2": 2.31, "shortest_distance_across_A": 1.94, "interface_dipole_eV": -2.12}, "standard_errors": {"work_of_separation_J_per_m2": 0.03, "electron_barrier_eV": 0.2, "hole_barrier_eV": 0.2, "interface_dipole_eV": 0.7, "shortest_distance_across_A": 0.02}, "definitions": {"electron_barrier_eV": "The substrate's conduction edge less the Fermi level.", "hole_barrier_eV": "The Fermi level less the substrate's valence edge.", "work_of_separation_J_per_m2": "The energy to part the interface into two relaxed slabs, with the film still strained.", "shortest_distance_across_A": "The shortest distance between an atom of the substrate and one of the film.", "interface_dipole_eV": "How far joining raises the film's levels against the substrate's, from where a common vacuum level puts them.", "standard_errors": "Rough allowances for tied endings, a field in a slab, charge in r²SCAN's bands or a semimetal's gap on the k-mesh. They aren't statistical, and leave out the method's own error."}, "search": ["the learned potential PET-MAD, with D3's dispersion, relaxed 32 placings of 2 pairs of endings, and has a work of separation of 2.48 J/m² for this one", "TeO₃ ends, before relaxing and in one cell of its face, in O, O₂ at 0.8 Å, Te₂ at 1.6 Å, O₃ at 2.4 Å (the cut goes through a plane of O₃, and leaves it partly filled, with O)", "Cu₃Sn ends, before relaxing and in one cell of its face, in CuSn, Cu₂ at 0.9 Å, Cu₂ at 2.4 Å"], "other_endings": ["in the same DFT with TeO₃ ending in O₃, Te₂ at 0.9 Å, O₃ at 1.7 Å, O₃ at 2.5 Å, which ranks 0.17 J/m² behind: electron barrier −0.20 eV, hole barrier 3.35 eV, dipole −3.47 eV and work of separation 2.26 J/m², with a bare ionisation energy of 11.36 eV for TeO₃ and Cu–O nearest across (its joined cell's furthest atom, of O, moved 1.32 Å; less sure, for charge in r²SCAN's own bands, a negative barrier, states deep in a bare slab's gap, a rearranged joined cell and the start of a reaction or of mixing)", "another pair of endings ties with the first, in this ranking or in the potential's alone, so its values could have come first"], "bonding": "shortest distance across 1.94 Å (Cu–O, the film's atom first); contacts within 1.17 times their covalent radii and 0.7 Å of both atoms' shortest: Cu–O 6.8 per nm² at 1.94–2.17 Å, Sn–O 4.1 per nm² at 2.00–2.14 Å", "structure": {"cell_A": [[0.579, 7.096, 0.0], [-10.362, 0.0, 0.0], [0.0, 0.0, 48.0]], "symbols": "O O O Te Te O O O O O O Te Te O O O O O O Te Te O O O O O O Te Te O O O O O O Te Te O O O O O O Te Te O O O O O O Te Te O O O O O O Te Te O O O O O O Te Te O O O O O O Te Te O O O O O O Te Te O O O O O O Te Te O O O O O O Te Te O O O O O O Te Te O O O O O O Te Te O O O O O O Te Te O O O Sn Cu Cu Cu Cu Cu Cu Sn Sn Cu Cu Cu Cu Cu Cu Sn Sn Cu Cu Cu Cu Cu Cu Sn Sn Cu Cu Cu Cu Cu Cu Sn Sn Cu Cu Cu Cu Cu Cu Sn Sn Cu Cu Cu Cu Cu Cu Sn Sn Cu Cu Cu Cu Cu Cu Sn Sn Cu Cu Cu Cu Cu Cu Sn Sn Cu Cu Cu Cu Cu Cu Sn", "substrate_atoms": 128, "positions_from_the_learned_potential_A": [[-1.85, 4.42, 7.11], [-3.36, 4.47, 7.44], [-2.46, 1.9, 8.06], [-2.28, 3.61, 8.84], [-2.02, 7.06, 8.76], [-2.1, 5.3, 9.7], [-4.29, 0.45, 9.52], [-0.56, 3.08, 9.54], [-3.28, 2.97, 10.36], [-1.61, 0.55, 10.3], [-9.9, 5.32, 10.48], [-9.78, 7.09, 11.21], [-10.07, 3.55, 11.22], [0.13, 1.77, 11.92], [-1.36, 4.05, 12.07], [-2.95, 6.6, 12.06], [-0.38, 6.56, 12.78], [-3.94, 4.08, 12.8], [-2.45, 1.77, 12.95], [-2.3, 3.55, 13.68], [-2.59, 0.0, 13.68], [-2.16, 5.32, 14.37], [-4.21, 0.5, 14.56], [-0.68, 3.05, 14.56], [-3.27, 3.05, 15.25], [-1.62, 0.5, 15.25], [0.43, 5.32, 15.44], [-0.0, 0.0, 16.12], [0.29, 3.55, 16.12], [0.14, 1.77, 16.81], [-1.33, 4.05, 17.0], [-2.98, 6.6, 17.0], [-0.39, 6.6, 17.69], [-3.92, 4.05, 17.69], [-2.45, 1.77, 17.88], [-2.3, 3.55, 18.57], [-2.59, 0.0, 18.57], [-2.16, 5.32, 19.25], [-4.21, 0.5, 19.44], [-0.68, 3.05, 19.44], [-3.27, 3.05, 20.13], [-1.62, 0.5, 20.13], [0.43, 5.32, 20.32], [-0.0, 0.0, 21.01], [0.29, 3.55, 21.01], [0.13, 1.78, 21.75], [-1.35, 4.1, 21.89], [-2.98, 6.57, 21.94], [-0.37, 6.6, 22.64], [-3.97, 4.05, 22.65], [-2.46, 1.77, 22.79], [-2.31, 3.56, 23.43], [-2.0, 7.09, 23.51], [-2.18, 5.3, 24.23], [-4.18, 0.58, 24.44], [-0.68, 2.93, 24.34], [-3.16, 3.08, 25.18], [-1.64, 0.46, 25.18], [0.37, 5.34, 24.91], [-4.62, 7.0, 25.93], [-4.87, 3.58, 25.81], [-4.98, 1.63, 26.81], [-3.11, 6.19, 26.79], [-0.42, 6.27, 27.6], [-7.04, 4.42, 7.11], [-8.54, 4.47, 7.44], [-7.64, 1.9, 8.06], [-7.46, 3.61, 8.84], [-7.2, 7.06, 8.76], [-7.28, 5.3, 9.7], [-9.47, 0.45, 9.52], [-5.74, 3.08, 9.54], [-8.46, 2.97, 10.36], [-6.79, 0.55, 10.3], [-4.72, 5.32, 10.48], [-4.6, 7.09, 11.21], [-4.89, 3.55, 11.22], [-5.05, 1.77, 11.92], [-6.54, 4.05, 12.07], [-8.14, 6.6, 12.06], [-5.56, 6.56, 12.78], [-9.12, 4.08, 12.8], [-7.63, 1.77, 12.95], [-7.48, 3.55, 13.68], [-7.77, 0.0, 13.68], [-7.34, 5.32, 14.37], [-9.39, 0.5, 14.56], [-5.86, 3.05, 14.56], [-8.45, 3.05, 15.25], [-6.8, 0.5, 15.25], [-4.75, 5.32, 15.44], [-5.18, 0.0, 16.12], [-4.89, 3.55, 16.12], [-5.04, 1.77, 16.81], [-6.51, 4.05, 17.0], [-8.16, 6.6, 17.0], [-5.57, 6.6, 17.69], [-9.1, 4.05, 17.69], [-7.63, 1.77, 17.88], [-7.48, 3.55, 18.57], [-7.77, 0.0, 18.57], [-7.34, 5.32, 19.25], [-9.39, 0.5, 19.44], [-5.86, 3.05, 19.44], [-8.45, 3.05, 20.13], [-6.8, 0.5, 20.13], [-4.75, 5.32, 20.32], [-5.18, 0.0, 21.01], [-4.89, 3.55, 21.01], [-5.05, 1.78, 21.75], [-6.52, 4.1, 21.9], [-8.16, 6.57, 21.92], [-5.54, 6.61, 22.64], [-9.15, 4.06, 22.64], [-7.65, 1.79, 22.78], [-7.5, 3.56, 23.44], [-7.18, 7.1, 23.48], [-7.36, 5.31, 24.23], [-9.36, 0.58, 24.41], [-5.87, 2.93, 24.35], [-8.37, 3.1, 25.19], [-6.85, 0.51, 25.15], [-4.84, 5.34, 25.0], [-9.72, 6.94, 25.91], [0.28, 3.64, 25.79], [-10.21, 1.61, 26.76], [-8.3, 6.2, 26.88], [-5.61, 6.42, 27.59], [-2.54, 3.25, 40.89], [-4.07, 5.61, 40.47], [-3.59, 0.88, 40.05], [-1.48, 5.61, 40.05], [-4.88, 6.85, 38.5], [-3.27, 4.37, 38.5], [-0.72, 4.43, 37.9], [-2.25, 6.79, 37.77], [-2.53, 3.24, 36.21], [-4.07, 5.61, 36.09], [-3.59, 0.87, 35.42], [-1.48, 5.61, 35.42], [-4.84, 6.79, 33.93], [-3.3, 4.42, 33.93], [-0.73, 4.42, 33.3], [-2.23, 6.8, 33.11], [-2.56, 3.25, 31.67], [-4.11, 5.61, 31.45], [-3.57, 0.85, 30.77], [-1.57, 5.68, 30.71], [-4.88, 6.87, 29.41], [-3.27, 4.41, 29.36], [-0.65, 4.42, 28.7], [-2.2, 6.99, 28.38], [-6.19, 0.88, 40.89], [-7.72, 3.24, 40.47], [-6.66, 5.61, 40.05], [-5.13, 3.24, 40.05], [-8.52, 4.48, 38.5], [-6.91, 2.0, 38.5], [-4.36, 2.06, 37.9], [-5.89, 4.43, 37.77], [-6.18, 0.88, 36.21], [-7.72, 3.24, 36.09], [-6.65, 5.6, 35.42], [-5.13, 3.25, 35.42], [-8.48, 4.43, 33.93], [-6.95, 2.06, 33.93], [-4.36, 2.05, 33.32], [-5.88, 4.43, 33.16], [-6.15, 0.87, 31.65], [-7.71, 3.24, 31.58], [-6.72, 5.63, 30.86], [-5.1, 3.2, 30.87], [-8.42, 4.36, 29.38], [-6.98, 2.07, 29.42], [-4.38, 2.09, 28.7], [-5.9, 4.43, 28.65], [-9.25, 5.61, 40.89], [-1.0, 0.88, 40.47], [0.06, 3.24, 40.05], [-8.78, 0.88, 40.05], [-1.81, 2.12, 38.5], [0.38, 6.73, 38.5], [-7.43, 6.79, 37.9], [-9.54, 2.06, 37.77], [-9.25, 5.61, 36.21], [-1.0, 0.88, 36.09], [0.06, 3.24, 35.42], [-8.77, 0.88, 35.42], [-1.77, 2.06, 33.93], [0.35, 6.79, 33.93], [-7.44, 6.78, 33.26], [-9.55, 2.05, 33.13], [-9.31, 5.57, 31.64], [-0.97, 0.89, 31.39], [-0.04, 3.31, 30.86], [-8.7, 0.73, 30.84], [-1.86, 2.25, 29.34], [0.54, 6.69, 29.37], [-7.46, 6.89, 28.47], [-9.53, 2.05, 28.71]], "relaxed_positions_A": [[-1.85, 4.42, 7.11], [-3.36, 4.47, 7.44], [-2.46, 1.9, 8.06], [-2.28, 3.61, 8.84], [-2.02, 7.06, 8.76], [-2.1, 5.3, 9.7], [-4.29, 0.45, 9.52], [-0.56, 3.08, 9.54], [-3.28, 2.97, 10.36], [-1.61, 0.55, 10.3], [-9.9, 5.32, 10.48], [-9.78, 7.09, 11.21], [-10.07, 3.55, 11.22], [0.13, 1.77, 11.92], [-1.36, 4.05, 12.07], [-2.95, 6.6, 12.06], [-0.38, 6.56, 12.78], [-3.94, 4.08, 12.8], [-2.45, 1.77, 12.95], [-2.3, 3.55, 13.68], [-2.59, 0.0, 13.68], [-2.16, 5.32, 14.37], [-4.21, 0.5, 14.56], [-0.68, 3.05, 14.56], [-3.27, 3.05, 15.25], [-1.62, 0.5, 15.25], [0.43, 5.32, 15.44], [0.0, 0.0, 16.12], [0.29, 3.55, 16.12], [0.14, 1.77, 16.81], [-1.33, 4.05, 17.0], [-2.98, 6.6, 17.0], [-0.39, 6.6, 17.69], [-3.92, 4.05, 17.69], [-2.45, 1.77, 17.88], [-2.3, 3.55, 18.57], [-2.59, 0.0, 18.57], [-2.16, 5.32, 19.25], [-4.21, 0.5, 19.44], [-0.68, 3.05, 19.44], [-3.27, 3.05, 20.13], [-1.62, 0.5, 20.13], [0.43, 5.32, 20.32], [0.0, 0.0, 21.01], [0.29, 3.55, 21.01], [0.13, 1.78, 21.71], [-1.33, 4.08, 21.88], [-2.99, 6.61, 21.92], [-0.4, 6.63, 22.59], [-3.95, 4.04, 22.6], [-2.46, 1.8, 22.78], [-2.3, 3.57, 23.43], [-2.01, 7.12, 23.51], [-2.18, 5.32, 24.16], [-4.19, 0.57, 24.39], [-0.69, 3.0, 24.34], [-3.18, 3.13, 25.12], [-1.61, 0.5, 25.1], [0.36, 5.39, 24.89], [-4.61, 7.01, 25.93], [-4.88, 3.64, 25.8], [-4.92, 1.66, 26.72], [-3.08, 6.2, 26.68], [-0.41, 6.4, 27.49], [-7.04, 4.42, 7.11], [-8.54, 4.47, 7.44], [-7.64, 1.9, 8.06], [-7.46, 3.61, 8.84], [-7.2, 7.06, 8.76], [-7.28, 5.3, 9.7], [-9.47, 0.45, 9.52], [-5.74, 3.08, 9.54], [-8.46, 2.97, 10.36], [-6.79, 0.55, 10.3], [-4.72, 5.32, 10.48], [-4.6, 7.09, 11.21], [-4.89, 3.55, 11.22], [-5.05, 1.77, 11.92], [-6.54, 4.05, 12.07], [-8.14, 6.6, 12.06], [-5.56, 6.56, 12.78], [-9.12, 4.08, 12.8], [-7.63, 1.77, 12.95], [-7.48, 3.55, 13.68], [-7.77, 0.0, 13.68], [-7.34, 5.32, 14.37], [-9.39, 0.5, 14.56], [-5.86, 3.05, 14.56], [-8.45, 3.05, 15.25], [-6.8, 0.5, 15.25], [-4.75, 5.32, 15.44], [-5.18, 0.0, 16.12], [-4.89, 3.55, 16.12], [-5.04, 1.77, 16.81], [-6.51, 4.05, 17.0], [-8.16, 6.6, 17.0], [-5.57, 6.6, 17.69], [-9.1, 4.05, 17.69], [-7.63, 1.77, 17.88], [-7.48, 3.55, 18.57], [-7.77, 0.0, 18.57], [-7.34, 5.32, 19.25], [-9.39, 0.5, 19.44], [-5.86, 3.05, 19.44], [-8.45, 3.05, 20.13], [-6.8, 0.5, 20.13], [-4.75, 5.32, 20.32], [-5.18, 0.0, 21.01], [-4.89, 3.55, 21.01], [-5.05, 1.78, 21.7], [-6.51, 4.08, 21.89], [-8.17, 6.61, 21.91], [-5.58, 6.63, 22.59], [-9.13, 4.05, 22.6], [-7.64, 1.81, 22.77], [-7.48, 3.57, 23.44], [-7.19, 7.13, 23.49], [-7.36, 5.33, 24.16], [-9.36, 0.58, 24.37], [-5.88, 2.99, 24.34], [-8.38, 3.14, 25.13], [-6.82, 0.53, 25.09], [-4.86, 5.38, 24.96], [-9.72, 6.98, 25.91], [0.28, 3.71, 25.79], [-10.14, 1.67, 26.66], [-8.28, 6.23, 26.8], [-5.59, 6.46, 27.52], [-2.56, 3.15, 41.02], [-4.09, 5.51, 40.6], [-3.61, 0.78, 40.17], [-1.5, 5.52, 40.18], [-4.89, 6.75, 38.63], [-3.28, 4.27, 38.63], [-0.73, 4.33, 38.03], [-2.26, 6.7, 37.89], [-2.55, 3.15, 36.34], [-4.09, 5.51, 36.22], [-3.6, 0.78, 35.55], [-1.5, 5.52, 35.55], [-4.85, 6.7, 34.06], [-3.32, 4.33, 34.06], [-0.72, 4.34, 33.43], [-2.28, 6.7, 33.19], [-2.52, 3.18, 31.76], [-4.18, 5.52, 31.45], [-3.61, 0.77, 30.78], [-1.61, 5.66, 30.79], [-5.0, 6.89, 29.38], [-3.24, 4.26, 29.42], [-0.73, 4.26, 29.0], [-2.26, 6.72, 28.44], [-6.2, 0.79, 41.02], [-7.73, 3.15, 40.6], [-6.68, 5.51, 40.17], [-5.14, 3.15, 40.18], [-8.54, 4.39, 38.63], [-6.93, 1.91, 38.63], [-4.38, 1.97, 38.03], [-5.91, 4.33, 37.89], [-6.2, 0.78, 36.34], [-7.73, 3.15, 36.22], [-6.67, 5.51, 35.55], [-5.14, 3.15, 35.55], [-8.5, 4.33, 34.06], [-6.96, 1.96, 34.06], [-4.37, 1.97, 33.4], [-5.9, 4.36, 33.23], [-6.19, 0.79, 31.73], [-7.72, 3.17, 31.68], [-6.79, 5.65, 30.88], [-5.02, 3.0, 30.93], [-8.46, 4.27, 29.45], [-7.05, 2.0, 29.49], [-4.35, 1.99, 28.67], [-5.89, 4.33, 28.85], [-9.27, 5.52, 41.02], [-1.02, 0.78, 40.6], [0.04, 3.15, 40.17], [-8.79, 0.79, 40.18], [-1.82, 2.02, 38.63], [0.36, 6.64, 38.63], [-7.45, 6.7, 38.03], [-9.56, 1.97, 37.89], [-9.27, 5.51, 36.34], [-1.02, 0.78, 36.22], [0.04, 3.14, 35.55], [-8.79, 0.79, 35.55], [-1.79, 1.97, 34.06], [0.33, 6.69, 34.06], [-7.46, 6.68, 33.37], [-9.55, 1.92, 33.26], [-9.34, 5.5, 31.68], [-1.01, 0.78, 31.52], [0.05, 3.11, 31.04], [-8.78, 0.73, 30.87], [-1.86, 2.03, 29.44], [0.46, 6.61, 29.36], [-7.5, 6.8, 28.49], [-9.6, 2.0, 28.7]], "largest_force_eV_per_A": 0.029}, "notes_on_the_results": {"warnings": ["Alone, the slab of TeO₃ has states deep in its gap, as a face that isn't fully reconstructed does. Its bare levels, the dipole and the work may therefore be far from a real surface's, and so may the line-up where the crystals hardly bond.", "The Fermi level has reached r²SCAN's own conduction band, whose carriers hold it back, so the barriers are less sure. The edges are read just behind the relaxed atoms.", "A negative barrier's size isn't reliable, since the edges were corrected after the charge had settled, and the k-mesh misses the band's extremum. It means that there is little or no barrier, and that the other is about the gap."]}, "run_times": ["structure search with the learned potential PET-MAD and D3 (200 atoms): 685 s on 16 vCPUs (AMD EPYC).", "r²SCAN+rVV10 potentials and edges of a bulk crystal in our DFT code (8 atoms): 7 s on 16 vCPUs (Intel Xeon).", "HSE06 band edges of a bulk crystal in our DFT code (8 atoms): 11 s on 16 vCPUs (AMD EPYC).", "r²SCAN+rVV10 relaxation of a slab in our DFT code, 5 runs (72 to 200 atoms): 103 to 841 s each on 16 vCPUs (Intel Xeon).", "r²SCAN+rVV10 single point of a slab in our DFT code, 2 runs (200 atoms): 588 to 592 s each on 60 vCPUs (Intel Xeon).", "r²SCAN+rVV10 single point of a slab in our DFT code, 3 runs (72 to 128 atoms): 223 to 475 s each on 16 vCPUs (Intel Xeon)."]}